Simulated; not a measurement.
{"formula": "Sr4Bi2O9", "space_group": "P2_1/c", "property": "elastic stiffness", "method": {"name": "r²SCAN, from the stresses under strains of about 1% with the atoms relaxed, at 0 K", "program": "dft", "known_error": "In our tests of r²SCAN on semiconductors and insulators without moments, the bulk modulus was typically 6% from the measured one (167 crystals), and the shear modulus 4%, mostly too high (57)."}, "notes": ["The constants are the independent ones, in Voigt's notation, with x along a and y in the plane of a and b.", "The first three moduli are a polycrystal's, as Hill's means of Reuss's and Voigt's bounds, and they give the sound speeds and the Debye temperature. The hydrostatic bulk modulus is a single crystal's, in the limit of zero pressure. The minimum conductivity is Cahill's estimate of what vibrations alone would carry in the same solid fully disordered, at high temperature, and isn't the crystal's.", "An elastically stable crystal can still have unstable vibrations.", "The values leave out spin–orbit coupling.", "The remaining notes are on the crystal's structure and ground state.", "The gap in r²SCAN is typically 20 to 30% too narrow, by our tests."], "values": {"bulk_modulus_GPa": 105, "shear_modulus_GPa": 51.0, "young_modulus_GPa": 132, "poisson_ratio": 0.29, "elastically_stable": true, "elastic_constants_GPa": {"C11": 183, "C12": 67.8, "C13": 58.9, "C22": 172, "C23": 89.3, "C33": 162, "C44": 56.4, "C55": 46.1, "C66": 56.9, "C15": 11.7, "C25": -4.3, "C35": -2.1, "C46": -3.0}, "density_g_per_cm3": 6.55, "hydrostatic_bulk_modulus_GPa": 105, "bulk_modulus_bounds_GPa": [105, 106], "shear_modulus_bounds_GPa": [50.0, 52.0], "universal_anisotropy_index": 0.21, "bulk_over_shear_modulus": 2.07, "young_moduli_along_x_y_z_GPa": [148, 115, 112], "linear_compressibilities_along_x_y_z_per_TPa": [3.39, 2.67, 3.46], "longitudinal_sound_speed_km_per_s": 5.14, "transverse_sound_speed_km_per_s": 2.79, "mean_sound_speed_km_per_s": 3.11, "debye_temperature_K": 372, "minimum_lattice_thermal_conductivity_W_per_m_K": 0.96}, "structure": {"cell": {"a": 8.45, "b": 6.124, "c": 19.716, "beta": 114.96}, "sites": [["Sr", "4e", 0.0718, 0.0525, 0.8293], ["Sr", "4e", 0.1592, 0.001, 0.6673], ["Sr", "4e", 0.2499, 0.5528, 0.0097], ["Sr", "4e", 0.4177, 0.0477, 0.1667], ["Bi", "2a", 0, 0, 0], ["Bi", "2b", 0.5, 0, 0], ["Bi", "4e", 0.3303, 0.5069, 0.8376], ["O", "4e", 0.0912, 0.2107, 0.5548], ["O", "4e", 0.143, 0.6637, 0.5986], ["O", "4e", 0.1518, 0.0513, 0.3792], ["O", "4e", 0.194, 0.1896, 0.2462], ["O", "4e", 0.2166, 0.7133, 0.2788], ["O", "4e", 0.2256, 0.5388, 0.4666], ["O", "4e", 0.4623, 0.0336, 0.6907], ["O", "4e", 0.4697, 0.2046, 0.9065], ["O", "4e", 0.4967, 0.7176, 0.9353]], "relaxed_in": "r²SCAN", "starting_structure": "a guess, made by putting other elements into another crystal's structure, and relaxing or resizing it with learned potentials"}, "ground_state": {"method": "r²SCAN", "program": "dft", "energy_above_hull_meV_per_atom": 0, "magnetic_order": "none"}, "run_times": {"this_property": ["r²SCAN relaxation in a fixed cell for the elastic constants, 9 runs (60 atoms, 24 k-points): from 20 s (1 step) to 9.1 min (6 steps) on 16 vCPUs (AMD EPYC), summing to 16 min."]}}